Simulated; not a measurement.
{"series": "Wet etching by peracetic acid with HF, as an oxidant, with 3 further water molecules: Ge(GeH₃)–GeH₃, with H or OH on the centre", "what_changes": "the number of OH groups on the centre", "about": "These values are gathered from the members' own records, and the series may have further members that aren't given here. A pair of members is compared in the methods that have both. The methods disagree on it if two put it in opposite orders, each by more than any stated margin, and it's otherwise too close to tell if one is within that margin. Signs are counted likewise. A percentage is null where the mean size is within the margin. Agreement between methods doesn't show that they're right.", "quantities": [{"quantity": "the free-energy barrier at 25 °C, in kJ/mol, as the largest rise from the separate reactants, their complex or an intermediate", "methods_and_checks": ["Each cluster is a free molecule, whose name gives the bond that breaks after a dash, or as atoms 1 and 2 of its SMILES, and one step's rate isn't a film's etch rate. The functionals' values are def2-TZVPD single points by PySCF 2.15.1, in SMD water unless another continuum is named, on B3LYP-D4's structures, which a learned potential proposed, and with B3LYP-D4's vibrations. Any CCSD(T) is Psi4 1.11's DLPNO, with MP2's correction to the basis limit and ωB97M-V's solvation. The separate reactants are the cluster alone, and the etchant with its waters, each at 1 mol/L but for water, which is pure. Every method's barrier is along the path whose top is the lowest found by ωB97M-V, though it may start from a minimum beside that path, and every method's highest free energy is on that same path, which needn't be the lowest by the other methods. These calculations missed their check against measurements. ωB97M-V's barriers are 13 kJ/mol (17%) off on average for molecules in water, and order 49 of 53 clearly different pairs rightly, but its differences are about as far off as the measured ones are large. Against films' etch rates it's 27 kJ/mol (30%) off for Si, Ge and their compounds, and 44 (54%) too low for metals' oxides. It orders only 24 of 35 clear pairs of films rightly, and wrongly makes nitride faster than silica in dilute HF, and Ge slower than Si in H₂O₂.", "In our oxidations by peroxides, ωB97M-V is on average 14 kJ/mol (about 12% of the barrier) above CCSD(T) at 100 highest saddles whose O–O is over 1.7 Å, by up to 49, but on average level with it at 292 shorter ones. So a barrier with a long O–O is probably too high, and its choice between two mechanisms with unlike O–O lengths is unreliable.", "The products' complex is the lowest oxidised form that was found, which may lie further steps beyond the last saddle.", "The etchant's parts start together, and the cost of bringing them together from a dilute bath is left out."], "members": [{"member": "GeH₂(GeH₃)–GeH₃", "note": "Oxidation in one step. Its zero leaves out the coming together of C₂H₄O₃ and HF from a dilute bath, whose free energy is +7 kJ/mol by ωB97M-V at 1 mol/L, from three waters round each. Its record lists a doubt.", "ωB97M-V": 154.8, "PBE0-D3(BJ)": 129.0, "r²SCAN-D4": 88.7, "LC-ωPBE-D3(BJ)": 178.9, "ωB97M-V in C-PCM": 164.7}, {"member": "GeH(GeH₃)(OH)–GeH₃", "note": "Oxidation in several steps. Its zero leaves out the coming together of C₂H₄O₃ and HF from a dilute bath, whose free energy is +7 kJ/mol by ωB97M-V at 1 mol/L, from three waters round each. Its record lists a doubt.", "ωB97M-V": 110.2, "PBE0-D3(BJ)": 93.7, "r²SCAN-D4": 59.0, "LC-ωPBE-D3(BJ)": 133.6, "ωB97M-V in C-PCM": 120.0}, {"member": "Ge(GeH₃)(OH)₂–GeH₃", "note": "Oxidation in several steps. Its zero leaves out the coming together of C₂H₄O₃ and HF from a dilute bath, whose free energy is +7 kJ/mol by ωB97M-V at 1 mol/L, from three waters round each. Its record lists a doubt.", "ωB97M-V": 95.2, "PBE0-D3(BJ)": 74.0, "r²SCAN-D4": 54.6, "LC-ωPBE-D3(BJ)": 117.5, "ωB97M-V in C-PCM": 93.8}], "agreement": {"margin": 4.0, "all methods": {"on_each_member's_sign": {"agree": 3, "disagree": 0}, "on_each_pair's_order": {"agree": 3, "disagree": 0}}, "PBE0-D3(BJ) against ωB97M-V": {"on_each_member's_sign": {"agree": 3, "disagree": 0}, "on_each_pair's_order": {"agree": 3, "disagree": 0}, "mean_difference": -21.2, "mean_absolute_difference_as_percent_of_the_mean_size": 17.6, "mean_absolute_difference_in_changes_between_members_as_percent_of_their_mean_size": 15.6}, "r²SCAN-D4 against ωB97M-V": {"on_each_member's_sign": {"agree": 3, "disagree": 0}, "on_each_pair's_order": {"agree": 3, "disagree": 0}, "mean_difference": -52.6, "mean_absolute_difference_as_percent_of_the_mean_size": 43.8, "mean_absolute_difference_in_changes_between_members_as_percent_of_their_mean_size": 42.8}, "LC-ωPBE-D3(BJ) against ωB97M-V": {"on_each_member's_sign": {"agree": 3, "disagree": 0}, "on_each_pair's_order": {"agree": 3, "disagree": 0}, "mean_difference": 23.3, "mean_absolute_difference_as_percent_of_the_mean_size": 19.4, "mean_absolute_difference_in_changes_between_members_as_percent_of_their_mean_size": 3.0}, "ωB97M-V in C-PCM against ωB97M-V": {"on_each_member's_sign": {"agree": 3, "disagree": 0}, "on_each_pair's_order": {"agree": 3, "disagree": 0}, "mean_difference": 6.1, "mean_absolute_difference_as_percent_of_the_mean_size": 5.9, "mean_absolute_difference_in_changes_between_members_as_percent_of_their_mean_size": 19.0}}}, {"quantity": "the path's highest free energy above the separate reactants at 25 °C, in kJ/mol", "methods_and_checks": ["Each cluster is a free molecule, whose name gives the bond that breaks after a dash, or as atoms 1 and 2 of its SMILES, and one step's rate isn't a film's etch rate. The functionals' values are def2-TZVPD single points by PySCF 2.15.1, in SMD water unless another continuum is named, on B3LYP-D4's structures, which a learned potential proposed, and with B3LYP-D4's vibrations. Any CCSD(T) is Psi4 1.11's DLPNO, with MP2's correction to the basis limit and ωB97M-V's solvation. The separate reactants are the cluster alone, and the etchant with its waters, each at 1 mol/L but for water, which is pure. Every method's barrier is along the path whose top is the lowest found by ωB97M-V, though it may start from a minimum beside that path, and every method's highest free energy is on that same path, which needn't be the lowest by the other methods. These calculations missed their check against measurements. ωB97M-V's barriers are 13 kJ/mol (17%) off on average for molecules in water, and order 49 of 53 clearly different pairs rightly, but its differences are about as far off as the measured ones are large. Against films' etch rates it's 27 kJ/mol (30%) off for Si, Ge and their compounds, and 44 (54%) too low for metals' oxides. It orders only 24 of 35 clear pairs of films rightly, and wrongly makes nitride faster than silica in dilute HF, and Ge slower than Si in H₂O₂.", "In our oxidations by peroxides, ωB97M-V is on average 14 kJ/mol (about 12% of the barrier) above CCSD(T) at 100 highest saddles whose O–O is over 1.7 Å, by up to 49, but on average level with it at 292 shorter ones. So a barrier with a long O–O is probably too high, and its choice between two mechanisms with unlike O–O lengths is unreliable.", "The products' complex is the lowest oxidised form that was found, which may lie further steps beyond the last saddle.", "The etchant's parts start together, and the cost of bringing them together from a dilute bath is left out."], "members": [{"member": "GeH₂(GeH₃)–GeH₃", "ωB97M-V": 154.8, "PBE0-D3(BJ)": 129.0, "r²SCAN-D4": 88.7, "LC-ωPBE-D3(BJ)": 178.9, "ωB97M-V in C-PCM": 164.7}, {"member": "GeH(GeH₃)(OH)–GeH₃", "ωB97M-V": 110.2, "PBE0-D3(BJ)": 93.7, "r²SCAN-D4": 59.0, "LC-ωPBE-D3(BJ)": 133.6, "ωB97M-V in C-PCM": 120.0}, {"member": "Ge(GeH₃)(OH)₂–GeH₃", "ωB97M-V": 95.2, "PBE0-D3(BJ)": 74.0, "r²SCAN-D4": 54.6, "LC-ωPBE-D3(BJ)": 117.5, "ωB97M-V in C-PCM": 93.8}], "agreement": {"margin": 4.0, "all methods": {"on_each_member's_sign": {"agree": 3, "disagree": 0}, "on_each_pair's_order": {"agree": 3, "disagree": 0}}, "PBE0-D3(BJ) against ωB97M-V": {"on_each_member's_sign": {"agree": 3, "disagree": 0}, "on_each_pair's_order": {"agree": 3, "disagree": 0}, "mean_difference": -21.2, "mean_absolute_difference_as_percent_of_the_mean_size": 17.6, "mean_absolute_difference_in_changes_between_members_as_percent_of_their_mean_size": 15.6}, "r²SCAN-D4 against ωB97M-V": {"on_each_member's_sign": {"agree": 3, "disagree": 0}, "on_each_pair's_order": {"agree": 3, "disagree": 0}, "mean_difference": -52.6, "mean_absolute_difference_as_percent_of_the_mean_size": 43.8, "mean_absolute_difference_in_changes_between_members_as_percent_of_their_mean_size": 42.8}, "LC-ωPBE-D3(BJ) against ωB97M-V": {"on_each_member's_sign": {"agree": 3, "disagree": 0}, "on_each_pair's_order": {"agree": 3, "disagree": 0}, "mean_difference": 23.3, "mean_absolute_difference_as_percent_of_the_mean_size": 19.4, "mean_absolute_difference_in_changes_between_members_as_percent_of_their_mean_size": 3.0}, "ωB97M-V in C-PCM against ωB97M-V": {"on_each_member's_sign": {"agree": 3, "disagree": 0}, "on_each_pair's_order": {"agree": 3, "disagree": 0}, "mean_difference": 6.1, "mean_absolute_difference_as_percent_of_the_mean_size": 5.9, "mean_absolute_difference_in_changes_between_members_as_percent_of_their_mean_size": 19.0}}}]}